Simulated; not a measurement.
{"formula": "KBaCuH4", "space_group": "P2_1/m", "property": "band gap", "method": {"name": "HSE06, without phonons or spin–orbit coupling, but for the values that name the coupling", "program": "dft", "known_error": "In our tests on 80 compounds of Cu or Ag, HSE06 missed the measured gap by 0.35 eV on average, and was usually too narrow."}, "notes": ["HSE06's band edges were sought on its k-mesh, at points where the ground state's bands lie at or near their edges, and where its own levels pointed to a narrower gap. So a place that symmetry doesn't fix is usually taken from those bands, and is only rough.", "Coordinates of k are in the reciprocal axes of the conventional cell."], "values": {"band_gap_eV": 3.09, "gap_type": "indirect", "valence_top_at": "zone-boundary point k = (0, 0, 0.5)", "conduction_bottom_at": "near k = (0.4, 0.4, 0)", "least_direct_gap_eV": 3.38, "least_direct_gap_at": "near k = (0.43, 0.37, 0.04)", "band_gap_with_spin_orbit_eV": 3.07}, "structure": {"cell": {"a": 5.805, "b": 5.808, "c": 7.635, "beta": 93.08}, "sites": [["K", "2e", 0.244, 0.25, 0.0957], ["Ba", "2e", 0.7686, 0.25, 0.5123], ["Cu", "2e", 0.2625, 0.25, 0.6988], ["H", "2e", 0.277, 0.25, 0.4823], ["H", "2e", 0.5145, 0.25, 0.7977], ["H", "4f", 0.0959, 0.0312, 0.7429]], "relaxed_in": "r²SCAN", "starting_structure": "a guess, made by putting other elements into another crystal's structure, and relaxing or resizing it with learned potentials"}, "ground_state": {"method": "r²SCAN", "program": "dft", "energy_above_hull_meV_per_atom": 0, "band_gap_eV": 2.34, "magnetic_order": "none"}, "notes_on_the_results": {"notes": ["The gap with spin–orbit coupling is HSE06's, less the 0.02 eV that the coupling takes from the gap in r²SCAN on this structure.", "The remaining notes are on the crystal's structure and ground state.", "The crystal's relaxation began in space group P2_1 with 14 atoms in the primitive cell, and ended within 0.03 Å of the higher symmetry of space group P2_1/m."]}, "run_times": {"this_property": ["HSE06 single point with band energies (14 atoms, 36 k-points, bands at 9 k-points): 20 s on 16 vCPUs (AMD EPYC).", "r²SCAN+SOC single point with band energies (14 atoms, 36 k-points, with a search for the band edges over many further k-points): 46 s on 16 vCPUs (Intel Xeon).", "Together these used 18 vCPU-minutes.", "Of these, the runs added for a study of the band edges with spin–orbit coupling (methods run: r²SCAN+SOC) used 12 vCPU-minutes.", "A calculation may also rest on runs that weren't added for it."]}}